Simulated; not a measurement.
{"material": "Pnma YAlO₃(110) on P2₁/c La₂Si₂O₇(001)", "family": "junctions of semiconductors and insulators", "design": {"substrate": "La2Si2O7", "film": "YAlO3", "fit": 1}, "method": "One abrupt interface between two stoichiometric slabs in vacuum, at 0 K, with the film strained to the substrate. Indices are on the axes of each space group's standard setting. Each crystal was relaxed beforehand in r²SCAN+rVV10 in VASP. The learned potential PET-MAD ranked its faces and endings, and with D3 chose the arrangement, and but for magnetic metals and some other magnets set the film's thinning and inner displacements and each slab's far face, which DFT holds as they are. r²SCAN+rVV10 in our DFT code (PAW, 480 eV, dipole correction) relaxed up to 6 Å on each side of the interface, and the same atoms of each slab alone, for up to three pairs of endings. The values are those of the pair with the highest work of separation less the cost of its two cuts, which is the potential's less what the bare slabs gain in DFT. Band edges are those of the unstrained bulk crystals in HSE06, plus any spin–orbit shift from r²SCAN in VASP, lined up by the atoms' potentials in each slab's middle, and followed to the interface along any field there.", "check_against_measurements": {"summary": "The valence offsets were compared with published measurements on 103 pairs, whatever face was measured, and the conduction offsets on 40, many of them derived from measured gaps. They were 0.91 and 0.93 eV off (root mean square). Half of the valence offsets were within 0.38 eV, but 19 missed by over 1 eV, and the worst by 3.9 eV. Sorted afterwards, those with a face that is said to be made neutral by a partly filled plane, or with a warning of a field, did no better than predicting no change, and those with a gap of over 6 eV were about 1.2 eV off. The work and the dipole are unchecked. About a fifth of the library was added after this comparison: most of its magnets, ordered alloys and semimetals, every crystal of over 24 atoms, and those with Pr, Nd or a noble gas.", "properties": {"valence offset": {"bar": "missed, with a mean error in a change of 0.92 eV, against a bar of 0.35 and 1.76 for predicting no change", "least_change_taken_as_resolved": "0.95 eV"}, "conduction offset": {"bar": "missed, with a mean error in a change of 0.70 eV, against a bar of 0.35 and 1.42 for predicting no change", "least_change_taken_as_resolved": "0.95 eV"}}}, "warnings": ["Only those faces of La₂Si₂O₇ that have small cells were tried, so it may have one of lower energy.", "Nothing tests how far the two crystals would react in time, or whether this interface could be grown. Other faces, endings or oxygen contents can give very different values."], "caution": "Some of these results are doubtful; see the notes after them.", "substrate": {"formula": "La2Si2O7", "space_group": "P2_1/c", "lattice_lengths_A": [5.424, 8.746, 14.177], "face": "(001)", "cells_in_the_ending": 1, "outer_planes_before_relaxing": "LaO₂, SiO at 0.9 Å, LaO₂ at 2.1 Å, O₂ at 2.4 Å", "on_the_relaxed_bare_face": "each element's outermost atom lies at a depth of 0.0 Å for O, 1.0 Å for La and 1.1 Å for Si", "hse06_gap_eV": 6.95, "r2scan_rvv10_gap_without_spin_orbit_coupling_eV": 5.57, "spin_orbit_coupling_included": true, "bare_ionisation_energy_eV": 7.47, "bare_electron_affinity_eV": 0.52}, "film": {"formula": "YAlO3", "space_group": "Pnma", "lattice_lengths_A": [5.308, 7.359, 5.168], "face": "(110)", "cells_in_the_ending": 1, "outer_planes_before_relaxing": "YO, O₂ at 0.5 Å, Al₂ at 1.3 Å, YO₂ at 2.1 Å (the cut goes through a plane of Y₂O₄, and leaves it partly filled, with YO₂)", "on_the_relaxed_bare_face": "each element's outermost atom lies at a depth of 0.0 Å for O, 0.3 Å for Y and 1.4 Å for Al", "note": "The lattice lengths are the unstrained crystal's, and the bare levels the strained film's.", "hse06_gap_eV": 7.36, "r2scan_rvv10_gap_without_spin_orbit_coupling_eV": 6.24, "spin_orbit_coupling_included": true, "bare_ionisation_energy_eV": 7.56, "bare_electron_affinity_eV": 0.2}, "fit": "1 cell of YAlO₃(110) on 1 of La₂Si₂O₇(001), with [001] along [100], in 47.4 Å² and 156 atoms; the film is strained by +5.0% and −3.6% in the plane and −0.6% along its normal", "values": {"valence_offset_eV": 0.36, "conduction_offset_eV": 0.77, "work_of_separation_J_per_m2": 2.02, "shortest_distance_across_A": 1.94, "interface_dipole_eV": 0.45, "alignment": "staggered (type II), with the lower conduction edge in La₂Si₂O₇ and the higher valence edge in YAlO₃"}, "standard_errors": {"work_of_separation_J_per_m2": 0.02, "valence_offset_eV": 0.45, "conduction_offset_eV": 0.45, "interface_dipole_eV": 0.06, "shortest_distance_across_A": 0.04}, "definitions": {"valence_offset_eV": "The film's valence edge less the substrate's.", "conduction_offset_eV": "The film's conduction edge less the substrate's.", "work_of_separation_J_per_m2": "The energy to part the interface into two relaxed slabs, with the film still strained.", "shortest_distance_across_A": "The shortest distance between an atom of the substrate and one of the film.", "interface_dipole_eV": "How far joining raises the film's levels against the substrate's, from where a common vacuum level puts them.", "standard_errors": "Rough allowances for tied endings, a field in a slab, charge in r²SCAN's bands or a semimetal's gap on the k-mesh. They aren't statistical, and leave out the method's own error."}, "search": ["the learned potential PET-MAD, with D3's dispersion, relaxed 128 placings of 4 pairs of endings, and has a work of separation of 2.08 J/m² for this one", "La₂Si₂O₇ ends, before relaxing and in one cell of its face, in LaO₂, SiO at 0.9 Å, LaO₂ at 2.1 Å, O₂ at 2.4 Å", "YAlO₃ ends, before relaxing and in one cell of its face, in YO, O₂ at 0.5 Å, Al₂ at 1.3 Å, YO₂ at 2.1 Å (the cut goes through a plane of Y₂O₄, and leaves it partly filled, with YO₂)"], "other_endings": ["in the same DFT with La₂Si₂O₇ ending in LaO, O at 0.4 Å, SiO at 1.2 Å, LaO₂ at 2.4 Å, which ranks 0.07 J/m² behind: valence offset −0.54 eV, conduction offset −0.13 eV, dipole +0.56 eV and work of separation 2.06 J/m², with a bare ionisation energy of 6.46 eV for La₂Si₂O₇ and Al–O nearest across (its joined cell's furthest atom, of O, moved 1.71 Å; less sure, for a rearranged joined cell and the start of a reaction or of mixing)", "in the same DFT with YAlO₃ ending in O₂, YO at 0.4 Å, Al₂ at 1.2 Å, YO₂ at 2.0 Å (the cut goes through a plane of YO₅, and leaves it partly filled, with O₂), which ranks 0.28 J/m² behind: valence offset +0.09 eV, conduction offset +0.50 eV, dipole +0.22 eV and work of separation 1.70 J/m², with a bare ionisation energy of 7.60 eV for YAlO₃ and Al–O nearest across (its joined cell's furthest atom, of O, moved 1.27 Å; less sure, for a rearranged joined cell)", "another pair of endings ties with the first, in this ranking or in the potential's alone, so its values could have come first"], "bonding": "shortest distance across 1.94 Å (Al–O, the film's atom first); contacts within 1.17 times their covalent radii and 0.7 Å of both atoms' shortest: Al–O 2.1 per nm² at 1.94 Å, O–La 6.3 per nm² at 2.24–2.52 Å, Y–O 6.3 per nm² at 2.25–2.52 Å", "structure": {"cell_A": [[5.424, 0.0, 0.0], [0.0, 8.746, 0.0], [0.0, 0.0, 53.76]], "symbols": "O O La Si O O La O O O Si Si O O O La O O Si La O O O O La Si O O La O O O Si Si O O O La O O Si La O O O O La Si O O La O O O Si Si O O O La O O Si La O O Y O O O Al Al O Y O O O O Y O Al Al O Y O O O O Y O Al Al O Y O O O O Y O Al Al O Y O O O O Y O Al Al O Y O O O O Y O Al Al O Y O O O O Y O Al Al O Y O O O O Y O Al Al O Y O O O O Y O Al Al O O O Y", "substrate_atoms": 66, "positions_from_the_learned_potential_A": [[0.54, 3.92, 7.65], [3.5, 3.25, 7.02], [1.68, 2.15, 7.56], [4.41, 4.22, 7.97], [4.05, 5.78, 8.0], [1.25, 6.98, 9.17], [4.32, 7.54, 9.26], [0.1, 1.23, 9.24], [4.15, 3.62, 9.51], [2.94, 1.24, 9.47], [4.28, 2.06, 9.94], [1.47, 6.64, 10.72], [2.85, 7.35, 11.22], [1.41, 5.08, 11.19], [0.22, 7.45, 11.44], [1.46, 0.93, 11.48], [4.53, 1.91, 11.52], [1.96, 2.87, 12.61], [1.58, 4.43, 12.68], [4.2, 7.08, 13.36], [2.81, 5.11, 13.49], [0.22, 4.67, 13.56], [2.73, 0.29, 13.65], [0.14, 0.74, 13.72], [4.17, 2.7, 13.85], [1.37, 0.06, 14.54], [0.98, 7.25, 14.6], [3.78, 6.43, 15.66], [1.49, 5.32, 15.72], [2.77, 3.1, 15.85], [1.54, 0.69, 16.03], [0.18, 3.02, 16.11], [1.55, 2.23, 16.53], [4.07, 6.52, 17.25], [0.01, 5.73, 17.67], [4.07, 8.06, 17.75], [2.84, 5.65, 17.93], [4.12, 3.43, 18.06], [1.83, 2.32, 18.12], [4.63, 1.5, 19.18], [4.24, 8.68, 19.25], [1.44, 6.04, 19.93], [0.05, 8.01, 20.06], [2.88, 8.45, 20.13], [5.39, 4.08, 20.22], [2.8, 3.64, 20.29], [1.41, 1.67, 20.42], [4.04, 4.28, 21.12], [3.69, 5.85, 21.19], [1.21, 6.94, 22.18], [4.11, 7.82, 22.27], [0.02, 1.24, 22.47], [4.23, 3.62, 22.58], [2.86, 1.33, 22.7], [4.21, 2.11, 23.16], [1.33, 6.69, 23.76], [2.59, 7.55, 24.37], [1.53, 5.14, 24.1], [5.42, 7.39, 24.39], [1.29, 0.94, 24.66], [4.49, 1.99, 24.75], [1.66, 3.02, 25.41], [2.35, 4.48, 25.36], [4.05, 7.08, 26.32], [3.92, 4.79, 25.22], [1.88, 5.25, 26.75], [0.38, 2.93, 46.44], [0.02, 5.01, 46.74], [2.59, 2.95, 46.25], [1.11, 0.79, 46.06], [2.65, 1.39, 45.31], [0.18, 5.8, 45.24], [4.55, 2.35, 44.7], [2.98, 4.18, 44.43], [3.39, 8.74, 44.47], [1.26, 6.92, 44.41], [4.08, 6.13, 44.36], [0.73, 4.4, 44.23], [0.17, 0.16, 44.19], [1.79, 2.06, 43.84], [0.22, 2.92, 43.2], [2.89, 7.3, 43.43], [4.09, 3.79, 42.53], [0.21, 5.77, 42.33], [5.16, 1.43, 42.25], [1.75, 8.38, 42.24], [4.46, 7.68, 42.2], [2.47, 5.9, 42.17], [2.92, 1.55, 41.98], [1.34, 3.55, 41.8], [2.92, 4.41, 41.14], [0.2, 0.03, 41.15], [4.49, 5.29, 40.43], [2.94, 7.22, 40.25], [3.37, 2.91, 40.15], [1.35, 1.16, 40.08], [4.06, 0.41, 40.05], [0.66, 7.41, 39.98], [0.22, 3.1, 39.88], [1.78, 5.03, 39.7], [0.2, 5.91, 39.0], [2.92, 1.53, 38.99], [4.05, 6.79, 38.29], [0.18, 8.71, 38.11], [5.17, 4.4, 38.01], [1.77, 2.65, 37.93], [4.48, 1.91, 37.91], [2.46, 0.16, 37.84], [2.9, 4.6, 37.74], [1.34, 6.52, 37.56], [2.92, 7.4, 36.85], [0.2, 3.03, 36.85], [4.49, 8.28, 36.15], [2.94, 1.46, 35.97], [3.37, 5.9, 35.87], [1.35, 4.15, 35.8], [4.06, 3.41, 35.77], [0.66, 1.65, 35.7], [0.22, 6.09, 35.6], [1.78, 8.02, 35.42], [0.2, 0.15, 34.72], [2.92, 4.53, 34.71], [4.05, 1.03, 34.01], [0.18, 2.96, 33.83], [5.17, 7.4, 33.73], [1.77, 5.65, 33.65], [4.48, 4.9, 33.63], [2.46, 3.15, 33.56], [2.9, 7.59, 33.46], [1.34, 0.77, 33.28], [2.91, 1.66, 32.57], [0.2, 6.01, 32.57], [4.51, 2.46, 31.89], [2.9, 4.52, 31.68], [3.35, 0.15, 31.52], [1.37, 7.14, 31.53], [4.1, 6.43, 31.47], [0.65, 4.59, 31.47], [0.18, 0.28, 31.44], [1.76, 2.27, 31.18], [0.21, 3.1, 30.44], [2.92, 7.48, 30.3], [4.01, 3.96, 29.86], [0.15, 5.8, 29.58], [5.2, 1.55, 29.5], [1.86, 8.66, 29.27], [4.55, 7.8, 29.2], [2.38, 6.01, 29.39], [2.98, 1.88, 29.36], [1.23, 3.7, 28.96], [2.81, 4.59, 28.32], [0.3, 0.18, 28.5], [4.48, 5.38, 27.71], [3.36, 2.95, 27.55], [0.24, 0.18, 26.79], [5.17, 3.55, 26.62]], "relaxed_positions_A": [[0.54, 3.92, 7.65], [3.5, 3.25, 7.02], [1.68, 2.15, 7.56], [4.41, 4.22, 7.97], [4.05, 5.78, 8.0], [1.25, 6.98, 9.17], [4.32, 7.54, 9.26], [0.1, 1.23, 9.24], [4.15, 3.62, 9.51], [2.94, 1.24, 9.47], [4.28, 2.06, 9.94], [1.47, 6.64, 10.72], [2.85, 7.35, 11.22], [1.41, 5.08, 11.19], [0.22, 7.45, 11.44], [1.46, 0.93, 11.48], [4.53, 1.91, 11.52], [1.96, 2.87, 12.61], [1.58, 4.43, 12.68], [4.2, 7.08, 13.36], [2.81, 5.11, 13.49], [0.22, 4.67, 13.56], [2.73, 0.29, 13.65], [0.14, 0.74, 13.72], [4.17, 2.7, 13.85], [1.37, 0.06, 14.54], [0.98, 7.25, 14.6], [3.78, 6.43, 15.66], [1.49, 5.32, 15.72], [2.77, 3.1, 15.85], [1.54, 0.69, 16.03], [0.18, 3.02, 16.11], [1.55, 2.23, 16.53], [4.07, 6.52, 17.25], [0.01, 5.73, 17.67], [4.07, 8.06, 17.75], [2.84, 5.65, 17.93], [4.12, 3.43, 18.06], [1.83, 2.32, 18.12], [4.63, 1.5, 19.18], [4.24, 8.68, 19.25], [1.44, 6.04, 19.93], [0.05, 8.01, 20.06], [2.88, 8.45, 20.13], [5.39, 4.08, 20.22], [2.8, 3.64, 20.29], [1.41, 1.67, 20.42], [4.04, 4.28, 21.12], [3.7, 5.85, 21.19], [1.22, 6.95, 22.18], [4.11, 7.82, 22.26], [0.0, 1.24, 22.47], [4.22, 3.63, 22.59], [2.84, 1.33, 22.7], [4.2, 2.11, 23.16], [1.34, 6.69, 23.76], [2.6, 7.55, 24.38], [1.52, 5.14, 24.12], [5.43, 7.39, 24.38], [1.27, 0.95, 24.64], [4.47, 1.99, 24.75], [1.65, 3.02, 25.43], [2.35, 4.49, 25.38], [4.07, 7.07, 26.32], [3.92, 4.77, 25.22], [1.89, 5.26, 26.76], [0.38, 2.93, 46.45], [0.02, 5.01, 46.74], [2.59, 2.96, 46.26], [1.11, 0.79, 46.07], [2.65, 1.39, 45.32], [0.18, 5.8, 45.25], [4.55, 2.35, 44.7], [2.98, 4.18, 44.44], [3.39, 8.74, 44.48], [1.26, 6.92, 44.41], [4.09, 6.13, 44.36], [0.73, 4.4, 44.24], [0.17, 0.16, 44.2], [1.79, 2.07, 43.85], [0.22, 2.92, 43.21], [2.89, 7.3, 43.44], [4.09, 3.79, 42.54], [0.21, 5.78, 42.34], [5.16, 1.43, 42.26], [1.75, 8.38, 42.25], [4.46, 7.68, 42.21], [2.47, 5.9, 42.18], [2.92, 1.55, 41.99], [1.34, 3.55, 41.8], [2.92, 4.41, 41.15], [0.21, 0.03, 41.16], [4.49, 5.29, 40.44], [2.94, 7.22, 40.25], [3.38, 2.91, 40.16], [1.35, 1.16, 40.08], [4.06, 0.41, 40.06], [0.66, 7.41, 39.98], [0.23, 3.1, 39.89], [1.78, 5.03, 39.71], [0.2, 5.91, 39.0], [2.92, 1.53, 39.0], [4.05, 6.79, 38.3], [0.18, 8.71, 38.12], [5.17, 4.41, 38.02], [1.77, 2.65, 37.94], [4.48, 1.91, 37.92], [2.46, 0.16, 37.85], [2.9, 4.6, 37.75], [1.34, 6.52, 37.57], [2.92, 7.4, 36.86], [0.2, 3.03, 36.86], [4.49, 8.28, 36.16], [2.94, 1.46, 35.97], [3.38, 5.9, 35.88], [1.35, 4.15, 35.8], [4.06, 3.41, 35.78], [0.66, 1.65, 35.7], [0.23, 6.09, 35.61], [1.78, 8.02, 35.43], [0.2, 0.15, 34.72], [2.92, 4.53, 34.72], [4.05, 1.03, 34.02], [0.18, 2.96, 33.83], [5.17, 7.4, 33.74], [1.77, 5.65, 33.66], [4.48, 4.9, 33.64], [2.46, 3.15, 33.56], [2.9, 7.59, 33.47], [1.34, 0.77, 33.29], [2.91, 1.66, 32.58], [0.21, 6.01, 32.58], [4.49, 2.47, 31.89], [2.9, 4.52, 31.69], [3.36, 0.15, 31.53], [1.38, 7.14, 31.54], [4.11, 6.44, 31.47], [0.65, 4.59, 31.48], [0.19, 0.28, 31.44], [1.75, 2.26, 31.2], [0.2, 3.1, 30.45], [2.92, 7.48, 30.31], [4.02, 3.97, 29.86], [0.16, 5.8, 29.59], [5.2, 1.55, 29.5], [1.85, 8.66, 29.29], [4.54, 7.81, 29.19], [2.39, 6.0, 29.41], [2.97, 1.88, 29.38], [1.24, 3.7, 28.97], [2.82, 4.59, 28.33], [0.3, 0.19, 28.51], [4.48, 5.37, 27.72], [3.34, 2.94, 27.56], [0.26, 0.2, 26.79], [5.16, 3.52, 26.63]], "largest_force_eV_per_A": 0.06}, "notes_on_the_results": {"warnings": ["YAlO₃'s bare levels, and so the dipole, are those of its partly filled plane, and may be far from a real surface's. So may the line-up, where the crystals hardly bond.", "The joined cell has rearranged, moving an atom of O in La₂Si₂O₇ by 1.9 Å and an atom of O in YAlO₃ by 1.7 Å, and another search could end elsewhere."]}, "run_times": ["structure search with the learned potential PET-MAD and D3 (156 atoms): 882 s on 16 vCPUs (AMD EPYC).", "r²SCAN+rVV10 potentials and edges of a bulk crystal in our DFT code, 2 runs (20 to 44 atoms): 11 s each on 16 vCPUs (AMD EPYC).", "HSE06 band edges of a bulk crystal in our DFT code (44 atoms): 19 s on 60 vCPUs (AMD EPYC).", "HSE06 band edges of a bulk crystal in our DFT code (20 atoms): 8 s on 16 vCPUs (AMD EPYC).", "r²SCAN+rVV10 relaxation of a slab in our DFT code, 7 runs (66 to 156 atoms): 40 to 275 s each on 16 vCPUs (AMD EPYC, Intel Xeon).", "r²SCAN+rVV10 single point of a slab in our DFT code, 7 runs (66 to 156 atoms): 29 to 242 s each on 16 vCPUs (AMD EPYC, Intel Xeon)."]}